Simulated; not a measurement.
{"step": "NH3* + Cl* → NH2* + HCl*", "face": "γ-TiAl(110)", "method": "r²SCAN+rVV10 single points in two plane-wave PAW programs, our DFT code and VASP 6.6.1 (at 600 eV, mostly on its GW or hard potentials, with real-space projectors and from a rough start in RPBE), on a saddle and the minima on its two sides, as rev-vdW-DF2 made them from a learned potential's path. They share the slab of 84 atoms, the k-mesh and the smearing. Both values are without spin, so that they can be compared. rev-vdW-DF2 found no moment at the saddle, though r²SCAN may have a lower, magnetic state. The minima needn't be the lowest states of the reactants and products, and a star marks what is adsorbed. This tests the programs, and says nothing of the functional's own error.", "bonded": {"before": "N to 1 Al; Cl to 1 Al", "top": "N to 1 Al", "after": "N to 2 Al"}, "top_above_the_minimum_before_it_eV": {"our DFT code": 1.808, "VASP": 1.808, "difference": "0.000 eV, 0.0% of their mean size"}, "top_above_the_minimum_after_it_eV": {"our DFT code": 0.602, "VASP": 0.611, "difference": "0.009 eV, 1.5% of their mean size"}, "run_times": ["r²SCAN+rVV10 single point on a slab in our DFT code, with a search for lower electronic states, 3 runs (89 atoms): 124 to 151 s each on 16 vCPUs (AMD EPYC)."]}